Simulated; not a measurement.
{"series": "Adsorption of the methylaluminium chlorides on bare monoclinic ZrO₂(-111), beyond DFT", "what_changes": "the number of Cl", "about": "These values are gathered from the members' own records, and the series may have further members that aren't given here. A pair of members is compared in the methods that have both. The methods disagree on it if two put it in opposite orders, each by more than any stated margin, and it's otherwise too close to tell if one is within that margin. Signs are counted likewise. A percentage is null where the mean size is within the margin. Agreement between methods doesn't show that they're right.", "quantities": [{"quantity": "adsorption energy, in eV", "methods_and_checks": ["Plane-wave PAW DFT, with one adsorbate in a periodic slab's cell. A learned potential proposed the poses, r²SCAN+rVV10 relaxed the best, and the other functionals took its lowest structure, which they relaxed again on metals and left as it was elsewhere, so another form may be lower in them. Each value is for the lowest structure found in which the adsorbate stays whole, counted from the clean slab and the free adsorbate, and is negative for binding. A member that reacted in every start, or in effect in its lowest structure, is missing. Reactions weren't searched for and no barrier was calculated, so a member with no remark on a lower product may be only metastable too. Members can also differ in their cell, as each one's coverage shows, and unlike surfaces in their slab's thickness and in how fully they're ended. The methods beyond DFT are single points on r²SCAN+rVV10's structures. The RPA takes the whole slab and PBEsol's orbitals, and rSE adds renormalised single excitations. A CCSD(T)-corrected value is RPA+rSE's on the slab, or failing that r²SCAN+rVV10's, plus CCSD(T)'s difference from it on a capped cluster."], "members": [{"member": "AlMe2Cl", "note": "0.8 per nm²; Al bonded to the surface's O at 1.76 Å; counted from the monomer, though its vapour can be largely dimers; in r²SCAN+rVV10 its class is unchecked against measurements; in RPA+rSE its class is unchecked against measurements", "RPA+rSE": -2.73, "RPA": -2.58, "r²SCAN+rVV10": -2.84, "rev-vdW-DF2": -2.45, "RPBE-D3": -2.28, "HSE06-D3": -3.02, "ωB97M-V": -2.92}, {"member": "AlCl3", "note": "0.8 per nm²; Al bonded to the surface's O at 1.74 Å; counted from the monomer, though its vapour can be largely dimers; the search also met a lower product of a reaction, at -3.55 eV in r²SCAN+rVV10; in r²SCAN+rVV10 its class is unchecked against measurements; in RPA+rSE its class is unchecked against measurements", "RPA+rSE": -3.39, "RPA": -3.28, "r²SCAN+rVV10": -3.5, "rev-vdW-DF2": -3.09, "RPBE-D3": -2.88, "HSE06-D3": -3.73, "ωB97M-V": -3.61}], "agreement": {"margin": 0.05, "all methods": {"on_each_member's_sign": {"agree": 2, "disagree": 0}, "on_each_pair's_order": {"agree": 1, "disagree": 0}}, "RPA against RPA+rSE": {"on_each_member's_sign": {"agree": 2, "disagree": 0}, "on_each_pair's_order": {"agree": 1, "disagree": 0}, "mean_difference": 0.13, "mean_absolute_difference_as_percent_of_the_mean_size": 4.2, "mean_absolute_difference_in_changes_between_members_as_percent_of_their_mean_size": 6.1}, "r²SCAN+rVV10 against RPA+rSE": {"on_each_member's_sign": {"agree": 2, "disagree": 0}, "on_each_pair's_order": {"agree": 1, "disagree": 0}, "mean_difference": -0.11, "mean_absolute_difference_as_percent_of_the_mean_size": 3.6, "mean_absolute_difference_in_changes_between_members_as_percent_of_their_mean_size": 0.0}, "rev-vdW-DF2 against RPA+rSE": {"on_each_member's_sign": {"agree": 2, "disagree": 0}, "on_each_pair's_order": {"agree": 1, "disagree": 0}, "mean_difference": 0.29, "mean_absolute_difference_as_percent_of_the_mean_size": 9.5, "mean_absolute_difference_in_changes_between_members_as_percent_of_their_mean_size": 3.0}, "RPBE-D3 against RPA+rSE": {"on_each_member's_sign": {"agree": 2, "disagree": 0}, "on_each_pair's_order": {"agree": 1, "disagree": 0}, "mean_difference": 0.48, "mean_absolute_difference_as_percent_of_the_mean_size": 15.7, "mean_absolute_difference_in_changes_between_members_as_percent_of_their_mean_size": 9.1}, "HSE06-D3 against RPA+rSE": {"on_each_member's_sign": {"agree": 2, "disagree": 0}, "on_each_pair's_order": {"agree": 1, "disagree": 0}, "mean_difference": -0.315, "mean_absolute_difference_as_percent_of_the_mean_size": 10.3, "mean_absolute_difference_in_changes_between_members_as_percent_of_their_mean_size": 7.6}, "ωB97M-V against RPA+rSE": {"on_each_member's_sign": {"agree": 2, "disagree": 0}, "on_each_pair's_order": {"agree": 1, "disagree": 0}, "mean_difference": -0.205, "mean_absolute_difference_as_percent_of_the_mean_size": 6.7, "mean_absolute_difference_in_changes_between_members_as_percent_of_their_mean_size": 4.5}}}]}